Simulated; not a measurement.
{"series": "Ordered monolayers: R–SO₃H → RSO₃* + H*; bare rutile SnO₂(110); 2.33 molecules per nm²", "what_changes": "the tail", "about": "These values are gathered from the members' own records, and the series may have further members that aren't given here. A pair of members is compared in the methods that have both. The methods disagree on it if two put it in opposite orders, each by more than any stated margin, and it's otherwise too close to tell if one is within that margin. Signs are counted likewise. A percentage is null where the mean size is within the margin. Agreement between methods doesn't show that they're right.", "quantities": [{"quantity": "the energy of the equation, per molecule, in eV", "methods_and_checks": ["Plane-wave PAW DFT in VASP 6.6.1, at 0 K with no vibrations. rev-vdW-DF2 relaxed the structures, and r²SCAN+rVV10, optB88-vdW and BEEF-vdW are single points on those. These calculations missed our marks against measured monolayers, as their changes of work function are off by 69 to 87%, mostly too negative, and their energies are unchecked. A second, harder search of 55 random layers found a packing over 0.1 eV lower for 3 of them, by up to 0.3 eV (16%). It moved their changes of work function, which depend strongly on the packing, by about 0.14 eV (12%) on average, and by up to 1.6 eV."], "members": [{"member": "R = butyl", "rev-vdW-DF2": -3.23, "r²SCAN+rVV10": -3.74, "optB88-vdW": -3.52, "BEEF-vdW": -2.76}, {"member": "R = phenyl", "rev-vdW-DF2": -3.16, "r²SCAN+rVV10": -3.66, "optB88-vdW": -3.44, "BEEF-vdW": -2.78}, {"member": "R = octyl", "rev-vdW-DF2": -3.46, "r²SCAN+rVV10": -3.94, "optB88-vdW": -3.86, "BEEF-vdW": -3.08}, {"member": "R = 1H,1H,2H,2H-perfluorodecyl", "rev-vdW-DF2": -3.63, "r²SCAN+rVV10": -4.25, "optB88-vdW": -4.25, "BEEF-vdW": -3.4}, {"member": "R = dodecyl", "rev-vdW-DF2": -3.79, "r²SCAN+rVV10": -4.26, "optB88-vdW": -4.33, "BEEF-vdW": -3.36}, {"member": "R = octadecyl", "rev-vdW-DF2": -4.3, "r²SCAN+rVV10": -4.77, "optB88-vdW": -5.05, "BEEF-vdW": -3.79}], "agreement": {"margin": 0.1, "all methods": {"on_each_member's_sign": {"agree": 6, "disagree": 0}, "on_each_pair's_order": {"agree": 13, "disagree": 0, "too_close_to_tell": 2}}, "r²SCAN+rVV10 against rev-vdW-DF2": {"on_each_member's_sign": {"agree": 6, "disagree": 0}, "on_each_pair's_order": {"agree": 13, "disagree": 0, "too_close_to_tell": 2}, "mean_difference": -0.508, "mean_absolute_difference_as_percent_of_the_mean_size": 14.1, "mean_absolute_difference_in_changes_between_members_as_percent_of_their_mean_size": 11.8}, "optB88-vdW against rev-vdW-DF2": {"on_each_member's_sign": {"agree": 6, "disagree": 0}, "on_each_pair's_order": {"agree": 13, "disagree": 0, "too_close_to_tell": 2}, "mean_difference": -0.48, "mean_absolute_difference_as_percent_of_the_mean_size": 13.4, "mean_absolute_difference_in_changes_between_members_as_percent_of_their_mean_size": 46.1}, "BEEF-vdW against rev-vdW-DF2": {"on_each_member's_sign": {"agree": 6, "disagree": 0}, "on_each_pair's_order": {"agree": 13, "disagree": 0, "too_close_to_tell": 2}, "mean_difference": 0.4, "mean_absolute_difference_as_percent_of_the_mean_size": 11.1, "mean_absolute_difference_in_changes_between_members_as_percent_of_their_mean_size": 22.8}}}, {"quantity": "the change of work function, in eV", "methods_and_checks": ["Plane-wave PAW DFT in VASP 6.6.1, at 0 K with no vibrations. rev-vdW-DF2 relaxed the structures, and r²SCAN+rVV10, optB88-vdW and BEEF-vdW are single points on those. These calculations missed our marks against measured monolayers, as their changes of work function are off by 69 to 87%, mostly too negative, and their energies are unchecked. A second, harder search of 55 random layers found a packing over 0.1 eV lower for 3 of them, by up to 0.3 eV (16%). It moved their changes of work function, which depend strongly on the packing, by about 0.14 eV (12%) on average, and by up to 1.6 eV."], "members": [{"member": "R = butyl", "rev-vdW-DF2": -1.96, "r²SCAN+rVV10": -2.01, "optB88-vdW": -1.97, "BEEF-vdW": -1.91}, {"member": "R = phenyl", "rev-vdW-DF2": -1.42, "r²SCAN+rVV10": -1.46, "optB88-vdW": -1.42, "BEEF-vdW": -1.38}, {"member": "R = octyl", "rev-vdW-DF2": -1.21, "r²SCAN+rVV10": -1.25, "optB88-vdW": -1.21, "BEEF-vdW": -1.17}, {"member": "R = 1H,1H,2H,2H-perfluorodecyl", "rev-vdW-DF2": -0.85, "r²SCAN+rVV10": -0.9, "optB88-vdW": -0.85, "BEEF-vdW": -0.79}, {"member": "R = dodecyl", "rev-vdW-DF2": -1.22, "r²SCAN+rVV10": -1.26, "optB88-vdW": -1.22, "BEEF-vdW": -1.17}, {"member": "R = octadecyl", "rev-vdW-DF2": -1.19, "r²SCAN+rVV10": -1.22, "optB88-vdW": -1.19, "BEEF-vdW": -1.14}], "agreement": {"margin": 0.3, "all methods": {"on_each_member's_sign": {"agree": 6, "disagree": 0}, "on_each_pair's_order": {"agree": 9, "disagree": 0, "too_close_to_tell": 6}}, "r²SCAN+rVV10 against rev-vdW-DF2": {"on_each_member's_sign": {"agree": 6, "disagree": 0}, "on_each_pair's_order": {"agree": 9, "disagree": 0, "too_close_to_tell": 6}, "mean_difference": -0.0417, "mean_absolute_difference_as_percent_of_the_mean_size": 3.2, "mean_absolute_difference_in_changes_between_members_as_percent_of_their_mean_size": 2.1}, "optB88-vdW against rev-vdW-DF2": {"on_each_member's_sign": {"agree": 6, "disagree": 0}, "on_each_pair's_order": {"agree": 9, "disagree": 0, "too_close_to_tell": 6}, "mean_difference": -0.00167, "mean_absolute_difference_as_percent_of_the_mean_size": 0.1, "mean_absolute_difference_in_changes_between_members_as_percent_of_their_mean_size": 0.8}, "BEEF-vdW against rev-vdW-DF2": {"on_each_member's_sign": {"agree": 6, "disagree": 0}, "on_each_pair's_order": {"agree": 9, "disagree": 0, "too_close_to_tell": 6}, "mean_difference": 0.0483, "mean_absolute_difference_as_percent_of_the_mean_size": 3.7, "mean_absolute_difference_in_changes_between_members_as_percent_of_their_mean_size": 2.1}}}]}